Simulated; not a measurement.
{"series": "Selective deposition: WCl₅ [tungsten pentachloride] on a layer of Hacac [acetylacetone (enol)] on each surface", "what_changes": "the surface", "about": "These values are gathered from the members' own records, and the series may have further members that aren't given here. A pair of members is compared in the methods that have both. The methods disagree on it if two put it in opposite orders, each by more than any stated margin, and it's otherwise too close to tell if one is within that margin. Signs are counted likewise. A percentage is null where the mean size is within the margin. Agreement between methods doesn't show that they're right.", "quantities": [{"quantity": "the whole precursor's adsorption energy on the full layer, in eV", "methods_and_checks": ["Plane-wave PAW DFT on slabs in the DFT code. Learned potentials proposed the structures, r²SCAN+rVV10 converged them, and any other method is a single point on those. Energies have no zero-point terms. Each member has the fastest of its searched reactions, by transition-state theory at 250 °C and 10 Pa, so the sort can change along the series. A product can fall back until its by-product leaves, or until a further step uses it up, which is assumed to take a second. An H atom that splits off an arriving molecule on a metal is assumed not to return. The layer is one packing in a small periodic cell, on an ideal slab, and a missing molecule repeats in every cell. A real layer has a range of gaps, and boundaries and dirt, and can spread aside to make room. A co-reactant can also change it, as by hydrolysing a silane's remaining ligands. So these numbers don't say whether a real film grows. No barrier in a layer has been checked against a measurement. Forty cases on layers were searched again, from another seed and with twice the effort. In r²SCAN+rVV10, 76 bound states moved by 0.06 eV on average (5% of the binding), and three were lower by 0.2 to 0.9 eV. 126 reactions' tops moved by 0.15 eV (13% of their mean distance from the gas's level): 12 were lower by 0.2 to 1.3 eV, and 14 higher by 0.2 to 1.0. So the fastest rate at 250 °C moved over a hundredfold on 17 of 75 faces. Both searches share their potentials and their rules for sites, and can miss the same path. These are calculated steps on ideal slabs, and no forecast of whether or where a film grows, even where the methods agree. A rule that we built on such steps called 22 of 50 published cases of selective deposition rightly (44%), where always saying “no selectivity” gets 25."], "members": [{"member": "amorphous Al₂O₃ with 7.2 OH per nm²", "r²SCAN+rVV10": -0.67, "rev-vdW-DF2": -0.67, "optB88-vdW": -0.9, "HSE06-D3(BJ)": -0.74}, {"member": "amorphous Si₃N₄ with 4.3 NH₂ and 4.3 NH per nm²", "r²SCAN+rVV10": -1.69, "rev-vdW-DF2": -1.56, "optB88-vdW": -1.75, "HSE06-D3(BJ)": -1.66}, {"member": "bare TiN(100)", "note": "It's held by a transfer of charge, with no bond, and so this depends on its coverage.", "r²SCAN+rVV10": -1.79, "rev-vdW-DF2": -1.4, "optB88-vdW": -1.64}, {"member": "bare W(110)", "note": "It's held by a transfer of charge, with no bond, and so this depends on its coverage.", "r²SCAN+rVV10": -1.08, "rev-vdW-DF2": -0.87, "optB88-vdW": -1.09}], "agreement": {"margin": 0.1, "all methods": {"on_each_member's_sign": {"agree": 4, "disagree": 0}, "on_each_pair's_order": {"agree": 5, "disagree": 0, "too_close_to_tell": 1}}, "rev-vdW-DF2 against r²SCAN+rVV10": {"on_each_member's_sign": {"agree": 4, "disagree": 0}, "on_each_pair's_order": {"agree": 5, "disagree": 0, "too_close_to_tell": 1}, "mean_difference": 0.183, "mean_absolute_difference_as_percent_of_the_mean_size": 14.0, "mean_absolute_difference_in_changes_between_members_as_percent_of_their_mean_size": 31.5}, "optB88-vdW against r²SCAN+rVV10": {"on_each_member's_sign": {"agree": 4, "disagree": 0}, "on_each_pair's_order": {"agree": 5, "disagree": 0, "too_close_to_tell": 1}, "mean_difference": -0.0375, "mean_absolute_difference_as_percent_of_the_mean_size": 8.6, "mean_absolute_difference_in_changes_between_members_as_percent_of_their_mean_size": 30.0}, "HSE06-D3(BJ) against r²SCAN+rVV10": {"on_each_member's_sign": {"agree": 2, "disagree": 0}, "on_each_pair's_order": {"agree": 1, "disagree": 0}, "mean_difference": -0.02, "mean_absolute_difference_as_percent_of_the_mean_size": 4.2, "mean_absolute_difference_in_changes_between_members_as_percent_of_their_mean_size": 9.8}}}, {"quantity": "the energy of the fastest reaction's top on the full layer, from the reactants, in eV", "methods_and_checks": ["Plane-wave PAW DFT on slabs in the DFT code. Learned potentials proposed the structures, r²SCAN+rVV10 converged them, and any other method is a single point on those. Energies have no zero-point terms. Each member has the fastest of its searched reactions, by transition-state theory at 250 °C and 10 Pa, so the sort can change along the series. A product can fall back until its by-product leaves, or until a further step uses it up, which is assumed to take a second. An H atom that splits off an arriving molecule on a metal is assumed not to return. The layer is one packing in a small periodic cell, on an ideal slab, and a missing molecule repeats in every cell. A real layer has a range of gaps, and boundaries and dirt, and can spread aside to make room. A co-reactant can also change it, as by hydrolysing a silane's remaining ligands. So these numbers don't say whether a real film grows. No barrier in a layer has been checked against a measurement. Forty cases on layers were searched again, from another seed and with twice the effort. In r²SCAN+rVV10, 76 bound states moved by 0.06 eV on average (5% of the binding), and three were lower by 0.2 to 0.9 eV. 126 reactions' tops moved by 0.15 eV (13% of their mean distance from the gas's level): 12 were lower by 0.2 to 1.3 eV, and 14 higher by 0.2 to 1.0. So the fastest rate at 250 °C moved over a hundredfold on 17 of 75 faces. Both searches share their potentials and their rules for sites, and can miss the same path. These are calculated steps on ideal slabs, and no forecast of whether or where a film grows, even where the methods agree. A rule that we built on such steps called 22 of 50 published cases of selective deposition rightly (44%), where always saying “no selectivity” gets 25."], "members": [{"member": "amorphous Al₂O₃ with 7.2 OH per nm²", "note": "O–H* + WCl₅ → O–WCl₄* + HCl. Somewhere on its path other bonds changed too, or an inhibitor was pushed up.", "r²SCAN+rVV10": 0.97, "rev-vdW-DF2": 1.04, "optB88-vdW": 0.75, "HSE06-D3(BJ)": 0.96}, {"member": "amorphous Si₃N₄ with 4.3 NH₂ and 4.3 NH per nm²", "note": "[C₅H₇O₂]* + WCl₅ → Cl* + [C₅H₇O₂]WCl₄, where the inhibitor's group is in square brackets. Its top is a constrained structure, and no saddle.", "rev-vdW-DF2": 2.53, "optB88-vdW": 2.34, "HSE06-D3(BJ)": 2.74}, {"member": "bare TiN(100)", "note": "[C₅H₇O₂]* + WCl₅ → Cl* + [C₅H₇O₂]WCl₄*, where the inhibitor's group is in square brackets. Somewhere on its path other bonds changed too, or an inhibitor was pushed up.", "r²SCAN+rVV10": 0.26, "rev-vdW-DF2": 0.84, "optB88-vdW": 0.6}, {"member": "bare W(110)", "note": "[C₅H₇O₂]* + WCl₅ → Cl* + [C₅H₇O₂]WCl₄*, where the inhibitor's group is in square brackets. Its top is a constrained structure, and no saddle.", "r²SCAN+rVV10": -0.19, "rev-vdW-DF2": 0.13, "optB88-vdW": 0.09}]}, {"quantity": "the whole precursor's adsorption energy on the layer with one molecule missing, in eV", "methods_and_checks": ["Plane-wave PAW DFT on slabs in the DFT code. Learned potentials proposed the structures, r²SCAN+rVV10 converged them, and any other method is a single point on those. Energies have no zero-point terms. Each member has the fastest of its searched reactions, by transition-state theory at 250 °C and 10 Pa, so the sort can change along the series. A product can fall back until its by-product leaves, or until a further step uses it up, which is assumed to take a second. An H atom that splits off an arriving molecule on a metal is assumed not to return. The layer is one packing in a small periodic cell, on an ideal slab, and a missing molecule repeats in every cell. A real layer has a range of gaps, and boundaries and dirt, and can spread aside to make room. A co-reactant can also change it, as by hydrolysing a silane's remaining ligands. So these numbers don't say whether a real film grows. No barrier in a layer has been checked against a measurement. Forty cases on layers were searched again, from another seed and with twice the effort. In r²SCAN+rVV10, 76 bound states moved by 0.06 eV on average (5% of the binding), and three were lower by 0.2 to 0.9 eV. 126 reactions' tops moved by 0.15 eV (13% of their mean distance from the gas's level): 12 were lower by 0.2 to 1.3 eV, and 14 higher by 0.2 to 1.0. So the fastest rate at 250 °C moved over a hundredfold on 17 of 75 faces. Both searches share their potentials and their rules for sites, and can miss the same path. These are calculated steps on ideal slabs, and no forecast of whether or where a film grows, even where the methods agree. A rule that we built on such steps called 22 of 50 published cases of selective deposition rightly (44%), where always saying “no selectivity” gets 25."], "members": [{"member": "amorphous Al₂O₃ with 7.2 OH per nm²", "r²SCAN+rVV10": -1.31, "rev-vdW-DF2": -0.95, "optB88-vdW": -1.28, "HSE06-D3(BJ)": -1.32}, {"member": "amorphous Si₃N₄ with 4.3 NH₂ and 4.3 NH per nm²", "r²SCAN+rVV10": -1.72, "rev-vdW-DF2": -1.63, "optB88-vdW": -1.88, "HSE06-D3(BJ)": -1.65}, {"member": "bare TiN(100)", "r²SCAN+rVV10": -2.79, "rev-vdW-DF2": -2.29, "optB88-vdW": -2.57}, {"member": "bare W(110)", "r²SCAN+rVV10": -6.14, "rev-vdW-DF2": -5.63, "optB88-vdW": -5.55}], "agreement": {"margin": 0.1, "all methods": {"on_each_member's_sign": {"agree": 4, "disagree": 0}, "on_each_pair's_order": {"agree": 6, "disagree": 0}}, "rev-vdW-DF2 against r²SCAN+rVV10": {"on_each_member's_sign": {"agree": 4, "disagree": 0}, "on_each_pair's_order": {"agree": 6, "disagree": 0}, "mean_difference": 0.365, "mean_absolute_difference_as_percent_of_the_mean_size": 12.2, "mean_absolute_difference_in_changes_between_members_as_percent_of_their_mean_size": 9.0}, "optB88-vdW against r²SCAN+rVV10": {"on_each_member's_sign": {"agree": 4, "disagree": 0}, "on_each_pair's_order": {"agree": 6, "disagree": 0}, "mean_difference": 0.17, "mean_absolute_difference_as_percent_of_the_mean_size": 8.4, "mean_absolute_difference_in_changes_between_members_as_percent_of_their_mean_size": 15.7}, "HSE06-D3(BJ) against r²SCAN+rVV10": {"on_each_member's_sign": {"agree": 2, "disagree": 0}, "on_each_pair's_order": {"agree": 1, "disagree": 0}, "mean_difference": 0.03, "mean_absolute_difference_as_percent_of_the_mean_size": 2.6, "mean_absolute_difference_in_changes_between_members_as_percent_of_their_mean_size": 19.5}}}, {"quantity": "the energy of the fastest reaction's top on the layer with one molecule missing, from the reactants, in eV", "methods_and_checks": ["Plane-wave PAW DFT on slabs in the DFT code. Learned potentials proposed the structures, r²SCAN+rVV10 converged them, and any other method is a single point on those. Energies have no zero-point terms. Each member has the fastest of its searched reactions, by transition-state theory at 250 °C and 10 Pa, so the sort can change along the series. A product can fall back until its by-product leaves, or until a further step uses it up, which is assumed to take a second. An H atom that splits off an arriving molecule on a metal is assumed not to return. The layer is one packing in a small periodic cell, on an ideal slab, and a missing molecule repeats in every cell. A real layer has a range of gaps, and boundaries and dirt, and can spread aside to make room. A co-reactant can also change it, as by hydrolysing a silane's remaining ligands. So these numbers don't say whether a real film grows. No barrier in a layer has been checked against a measurement. Forty cases on layers were searched again, from another seed and with twice the effort. In r²SCAN+rVV10, 76 bound states moved by 0.06 eV on average (5% of the binding), and three were lower by 0.2 to 0.9 eV. 126 reactions' tops moved by 0.15 eV (13% of their mean distance from the gas's level): 12 were lower by 0.2 to 1.3 eV, and 14 higher by 0.2 to 1.0. So the fastest rate at 250 °C moved over a hundredfold on 17 of 75 faces. Both searches share their potentials and their rules for sites, and can miss the same path. These are calculated steps on ideal slabs, and no forecast of whether or where a film grows, even where the methods agree. A rule that we built on such steps called 22 of 50 published cases of selective deposition rightly (44%), where always saying “no selectivity” gets 25."], "members": [{"member": "amorphous Al₂O₃ with 7.2 OH per nm²", "note": "O–H* + WCl₅ → O–WCl₄* + HCl. Its top is a constrained structure, and no saddle. Its product has a WOCl₄ with no bond to the face or the layer. Whether that would stay wasn't calculated. Somewhere on its path other bonds changed too, or an inhibitor was pushed up.", "r²SCAN+rVV10": -0.65, "rev-vdW-DF2": -0.38, "optB88-vdW": -0.72, "HSE06-D3(BJ)": -0.72}, {"member": "amorphous Si₃N₄ with 4.3 NH₂ and 4.3 NH per nm²", "note": "N–H* + WCl₅ → N–WCl₄* + HCl. Its top is a constrained structure, and no saddle. The path was still rising at its top, so the true one may be higher, unless that rise was only the springs' strain. Somewhere on its path other bonds changed too, or an inhibitor was pushed up.", "r²SCAN+rVV10": 0.29, "rev-vdW-DF2": 0.44, "optB88-vdW": 0.14, "HSE06-D3(BJ)": 0.21}, {"member": "bare TiN(100)", "note": "WCl₅ → WCl₄* + Cl*. Its top is a constrained structure, and no saddle.", "r²SCAN+rVV10": -2.78, "rev-vdW-DF2": -2.27, "optB88-vdW": -2.55}, {"member": "bare W(110)", "note": "WCl₅ → WCl₄* + Cl*.", "r²SCAN+rVV10": -5.85, "rev-vdW-DF2": -5.37, "optB88-vdW": -5.28}], "agreement": {"margin": 0.1, "all methods": {"on_each_member's_sign": {"agree": 4, "disagree": 0}, "on_each_pair's_order": {"agree": 6, "disagree": 0}}, "rev-vdW-DF2 against r²SCAN+rVV10": {"on_each_member's_sign": {"agree": 4, "disagree": 0}, "on_each_pair's_order": {"agree": 6, "disagree": 0}, "mean_difference": 0.352, "mean_absolute_difference_as_percent_of_the_mean_size": 14.7, "mean_absolute_difference_in_changes_between_members_as_percent_of_their_mean_size": 6.3}, "optB88-vdW against r²SCAN+rVV10": {"on_each_member's_sign": {"agree": 4, "disagree": 0}, "on_each_pair's_order": {"agree": 6, "disagree": 0}, "mean_difference": 0.145, "mean_absolute_difference_as_percent_of_the_mean_size": 10.7, "mean_absolute_difference_in_changes_between_members_as_percent_of_their_mean_size": 12.0}, "HSE06-D3(BJ) against r²SCAN+rVV10": {"on_each_member's_sign": {"agree": 2, "disagree": 0}, "on_each_pair's_order": {"agree": 1, "disagree": 0}, "mean_difference": -0.075, "mean_absolute_difference_as_percent_of_the_mean_size": 16.0, "mean_absolute_difference_in_changes_between_members_as_percent_of_their_mean_size": 1.1}}}]}